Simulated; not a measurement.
{"property": "nucleation of a metal on a surface: a small cluster, flat against heaped", "metal": "In", "atoms": 4, "substrate": "α-cristobalite SiO₂(101) with 4.9 single silanols per nm²", "series": ["In clusters on α-cristobalite SiO₂(101) with 4.9 single silanols per nm², by the number of atoms", "Clusters of 4 atoms on α-cristobalite SiO₂(101) with 4.9 single silanols per nm², by the metal", "Clusters of 4 In atoms, by the substrate"], "slab": "The slab was cut from the bulk crystal, with two sheets of tetrahedra. Its lowest layers are held at the bulk's places, and their cut bonds are capped with H. Its top was annealed with the learned potential PET-MAD-S 1.6, and r²SCAN+rVV10 then chose among several forms. Its cell has 112 atoms.", "method": "Plane-wave PAW DFT, with a dipole correction, a 2×2 k-mesh and 0.03 eV of Gaussian smearing, from which the energies are extrapolated to none. r²SCAN+rVV10 (cutoff 570 eV) chose the structures. PBEsol (510 eV) and rev-vdW-DF2 (510 eV) relaxed those again wherever they give a value, with no wider search. All are on r²SCAN+rVV10's lattice. HSE06+D3(BJ) (510 eV) gives single points on r²SCAN+rVV10's structures. In the DFT code each final energy had a search for lower electronic states with collinear spins, which doesn't try every magnetic order. There is no spin–orbit, zero-point or thermal term, and no vibrations were calculated. The free atom is in each method's lowest state, which needn't be the real atom's.", "search": "The learned potentials PET-MAD-S v1.6.0 and PET-OMat-S v1.0.0 (with D3) and a third one relaxed 470 random, grown and altered starts, and any that split or came within 4.3 Å of its periodic image was dropped. r²SCAN+rVV10 at 450 eV on a 1×1 k-mesh shifted off Γ began to relax 22 of their low structures, and went on with 7, of which 4 had the full settings. A potential also chose some of the relaxations' steps, but every structure here ends on DFT's own forces (at most 0.06 eV/Å, or 0.08 in the other relaxed methods).", "definitions": "A cluster is heaped if an atom sits on top of others, or stands over 1.2 Å above one and clearly further from the slab, so an upright one counts. Any other is called flat, and can be tilted, puckered or even three-dimensional. Either may be a saddle. One under which a bond of the slab has parted counts apart, as reacted. Reactions, alloying and defects weren't searched for. But for their difference, the energies are of the lower of flat and heaped, and a positive binding is a gain.", "known_errors": "This method missed our own marks against measurements. In r²SCAN+rVV10, dimers' binding on metals had a median error of 47% (0.09 eV; always guessing the measured median gives 34%), too strong in 6 of 14, with the right sign in 10 of 11 changes over 0.1 eV. Lone atoms' binding, nearly all on metals, had a median error of 26% (0.53 eV; always guessing the measured median gives 15%), too strong in 21 of 26, with the right sign in 48 of 62 changes over 0.1 eV. Whether the flat cluster of six is the lower gave the observed wetting in 50 of 59 pairs, and wrongly said 'wets' in 9 and 'does not wet' in 0, while guessing that metals alone are wetted gets 50. No nitride, silica or passivated face was among these. A search of twice the effort from another seed, on 25 random pairs of this sort, ended over 0.1 eV lower for 8 of 129 structures and as much higher for 1 (by at most 1.2 eV, or 11% of that one's binding against free atoms). It found 6 forms that the first hadn't, and missed 3. With a denser mesh (and a metal one layer thicker) or a wider sheet, the binding per atom of 12 clusters of four against free atoms moved by at most 0.09 eV (2%). Heaped less flat moved by at most 0.11 eV (10% of its mean size), but for one case whose new search missed the lowest heap, by 2.0 eV.", "doubts": ["Some of these results are doubtful; see the notes after them."], "note": "Its flat form's atoms differ in height by 1.0 Å, so that form isn't a level layer.", "energies_eV": {"heaped less flat, for the whole cluster (positive if flat is lower)": {"r²SCAN+rVV10": 0.4, "PBEsol": 0.16, "rev-vdW-DF2": 0.36, "HSE06+D3(BJ)": 0.55}, "binding per atom, against lone adatoms": {"r²SCAN+rVV10": 0.83, "PBEsol": 0.92, "rev-vdW-DF2": 0.81, "HSE06+D3(BJ)": 0.77}, "binding of the last atom, against a lone adatom": {"r²SCAN+rVV10": 1.57, "PBEsol": 1.69, "rev-vdW-DF2": 1.52}, "binding per atom, against free atoms": {"r²SCAN+rVV10": 1.52, "PBEsol": 1.52, "rev-vdW-DF2": 1.42, "HSE06+D3(BJ)": 1.53}, "binding against two clusters, of 2 and 2 atoms": {"r²SCAN+rVV10": 1.74, "PBEsol": 2.06, "rev-vdW-DF2": 1.77, "HSE06+D3(BJ)": 1.57}}, "agreement_on_the_sign": {"heaped less flat, for the whole cluster (positive if flat is lower)": "all 4 methods agree", "binding per atom, against lone adatoms": "all 4 methods agree"}, "structures_in_r²SCAN+rVV10": {"surface_cell_ang": [[12.86, 0.0], [-2.05, 12.69]], "flat": {"shape": "planar", "raised_atoms": 0, "distances_between_neighbours_ang": [2.93, 2.93, 2.95, 2.95], "each_atom's_nearest_in_the_slab_ang": ["O 2.83, H 3.19", "O 2.87, H 3.16, H 3.28", "H 2.92, H 2.96", "H 3.13, O 3.27"], "heights_over_the_clean_slab's_highest_atom_but_H_ang": [2.46, 2.3, 1.44, 1.6], "largest_move_of_a_slab_atom_but_H_ang": 0.37, "bader_charge_e": 0.25, "atoms'_Hirshfeld_moments_muB": [0.1, 0.1, -0.1, -0.1], "moment_of_the_cell_muB": 0.0, "highest_filled_and_lowest_empty_level_on_the_mesh_from_the_vacuum_eV": [-4.15, -3.44], "binding_within_the_cluster_lifted_off_and_frozen_eV": 5.14, "binding_of_that_frozen_cluster_to_the_slab_eV": 0.93, "distance_to_its_periodic_image_ang": 9.2, "atoms_from_its_middle_ang": ["In 0.91 -1.77 0.51", "In -1.88 -0.88 0.34", "In -0.91 1.77 -0.51", "In 1.88 0.88 -0.35"], "nearest_slab_atoms_ang": ["O -0.51 -1.99 -1.92", "H -3.66 1.17 -1.25", "H 1.11 3.67 -1.52", "H -0.75 -2.93 -1.96", "O 0.87 -0.21 -3.26"]}, "heaped": {"shape": "planar", "raised_atoms": 2, "distances_between_neighbours_ang": [2.79, 2.79, 2.93, 2.96, 3.41], "each_atom's_nearest_in_the_slab_ang": ["O 2.46", "H 3.37", "H 3.13", "H 3.42"], "heights_over_the_clean_slab's_highest_atom_but_H_ang": [1.94, 1.51, 3.46, 3.63], "largest_move_of_a_slab_atom_but_H_ang": 0.26, "bader_charge_e": 0.16, "atoms'_Hirshfeld_moments_muB": [-0.1, 0.1, 0.0, 0.0], "moment_of_the_cell_muB": 0.0, "highest_filled_and_lowest_empty_level_on_the_mesh_from_the_vacuum_eV": [-4.26, -3.48], "binding_within_the_cluster_lifted_off_and_frozen_eV": 4.99, "binding_of_that_frozen_cluster_to_the_slab_eV": 0.68, "distance_to_its_periodic_image_ang": 10.0, "atoms_from_its_middle_ang": ["In 0.60 -1.45 -0.69", "In 1.51 1.33 -1.13", "In -0.49 1.41 0.83", "In -1.62 -1.29 0.99"], "nearest_slab_atoms_ang": ["O 1.72 -2.51 -2.61", "H 1.66 -3.48 -2.63", "H -1.65 0.49 -1.93", "H -1.95 -3.11 -2.13"]}}, "states_in_HSE06+D3(BJ)": {"flat": {"moment_of_the_cell_muB": 0.0, "highest_filled_and_lowest_empty_level_on_the_mesh_from_the_vacuum_eV": [-4.07, -3.21]}, "heaped": {"moment_of_the_cell_muB": 0.0, "highest_filled_and_lowest_empty_level_on_the_mesh_from_the_vacuum_eV": [-4.26, -3.31]}, "clean slab": {"band_edges_from_the_vacuum_on_a_2x2_mesh_through_Gamma_eV": [-9.17, -1.4]}, "D3's_part_of_heaped_less_flat_which_can_jump_with_coordination_eV": 0.3}, "lone_adatom": {"binding_against_the_free_atom_eV": {"r²SCAN+rVV10": 0.69, "PBEsol": 0.6, "rev-vdW-DF2": 0.61, "HSE06+D3(BJ)": 0.76}, "in_r²SCAN+rVV10": {"each_atom's_nearest_in_the_slab_ang": ["H 2.71, O 2.71, O 2.73, H 2.96, H 3.02"], "heights_over_the_clean_slab's_highest_atom_but_H_ang": [1.59], "largest_move_of_a_slab_atom_but_H_ang": 0.36, "bader_charge_e": 0.17, "atoms'_Hirshfeld_moments_muB": [0.7], "moment_of_the_cell_muB": 1.0, "highest_filled_and_lowest_empty_level_on_the_mesh_from_the_vacuum_eV": [-3.19, -1.83]}}, "free_atom's_unpaired_electrons": {"r²SCAN+rVV10": 1.0, "PBEsol": 1.0, "rev-vdW-DF2": 1.0, "HSE06+D3(BJ)": 1.0}, "clean_slab_in_r²SCAN+rVV10": {"band_edges_from_the_vacuum_on_a_2x2_mesh_through_Gamma_eV": [-8.31, -1.59]}, "other_runs": "Those of the lone adatom, the clean slab and the other references are in this pair's record of two atoms, and each smaller cluster's in its own.", "notes_on_the_results": {"doubts": ["Under the flat cluster of 3, a slab atom over 4.5 Å away moved by 1.5 Å, so its energy may include a change of the surface itself.", "With 4 In a learned potential gave a lower structure that came too near its periodic image, such as an endless chain, so a larger cell may hold a lower and longer shape."]}, "run_times": ["relaxations with a learned potential, and not DFT, 5 runs (116 atoms): 1 to 28 s each on one shared H100.", "search for a cluster's structures on the learned potential PET-MAD-S v1.6.0 (116 atoms): 1,284 s on 8 vCPUs (AMD EPYC).", "search for a cluster's structures on the learned potential PET-OMat-S v1.0.0 (116 atoms): 1,361 s on 8 vCPUs (AMD EPYC).", "r²SCAN+rVV10 points of a first look at a cluster, in the DFT code, 8 runs (116 atoms): 148 to 485 s each on 8 vCPUs (AMD EPYC, AMD EPYC 9755, Intel Xeon).", "r²SCAN+rVV10 points of a first look at a cluster (first steps chosen on PET-MAD-S v1.6.0, corrected to them), in the DFT code, 7 runs (116 atoms): 123 to 407 s each on 8 vCPUs (AMD EPYC, Intel Xeon).", "r²SCAN+rVV10 points of a first look at a cluster (first steps chosen on PET-OMat-S v1.0.0, corrected to them), in the DFT code, 7 runs (116 atoms): 153 to 489 s each on 8 vCPUs (AMD EPYC, Intel Xeon).", "r²SCAN+rVV10 points that relax a cluster, in the DFT code, 6 runs (116 atoms): 208 to 855 s each on 8 vCPUs (AMD EPYC, Intel Xeon).", "r²SCAN+rVV10 points that relax a cluster (first steps chosen on PET-MAD-S v1.6.0, corrected to them), in the DFT code (116 atoms): 88 s on 8 vCPUs (Intel Xeon).", "r²SCAN+rVV10 points that relax a cluster, with the search for lower states, in the DFT code, 4 runs (116 atoms): 263 to 755 s each on 16 vCPUs (AMD EPYC, Intel Xeon).", "PBEsol points that relax a cluster, with the search for lower states, in the DFT code, 2 runs (116 atoms): 381 to 650 s each on 16 vCPUs (AMD EPYC 9755, Intel Xeon).", "rev-vdW-DF2 points that relax a cluster, with the search for lower states, in the DFT code, 2 runs (116 atoms): 287 to 732 s each on 16 vCPUs (AMD EPYC, AMD EPYC 9755).", "HSE06+D3(BJ) single point of a cluster on its slab, with the search for lower states, in the DFT code, 2 runs (116 atoms): 1,820 to 2,845 s each on 32 vCPUs (AMD EPYC, Intel Xeon).", "r²SCAN+rVV10 single points of a cluster lifted off its slab, with the search for lower states, in the DFT code, 2 runs (4 atoms): 305 to 365 s each on 8 vCPUs (AMD EPYC 9755)."]}